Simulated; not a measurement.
{"series": "Paramagnetic pairs with Sr on a site of Zr in monoclinic ZrO₂, at the charge -1", "what_changes": "its partner (a small v is a vacancy)", "about": "These values are gathered from the members' own records, and the series may have further members that aren't given here. A pair of members is compared in the methods that have both. The methods disagree on it if two put it in opposite orders, each by more than any stated margin, and it's otherwise too close to tell if one is within that margin. Signs are counted likewise. A percentage is null where the mean size is within the margin. Agreement between methods doesn't show that they're right.", "quantities": [{"quantity": "the principal hyperfine coupling of ¹⁷O, for the shell and along the axis where it's largest in HSE06, in MHz", "methods_and_checks": ["These are calculated by DFT in VASP, in HSE06, a dielectric-dependent PBE0, r²SCAN and PBEsol, all at HSE06's static structure, with no spin–orbit coupling. Even in the hybrids, a small isotropic part can be off by tens of per cent or more for that reason, as each record's tests on radicals show. Each cell has one k-point. For the same spin density a coupling goes as 1/S. Against measured couplings, HSE06's median error in size was 7% for nuclei other than transition-metal guests' own, which passed our check, and 39% for those, which missed it: d³ and d⁵ ions were too small, and the d⁷ and d⁸ ions of Co, Ni and Cu too large."], "members": [{"member": "C_O, S = 1/2", "note": "on site 2 of O's 2 kinds (3 Zr at a mean 2.09 Å in the crystal); a small coupling of Zr is rough", "HSE06": -33.8, "DD-PBE0": -33.3, "r²SCAN": -43.5, "PBEsol": -28.9}, {"member": "Ge_Zr, S = 1/2", "note": "a small coupling of Zr is rough; never the lowest charge", "HSE06": -236.0, "DD-PBE0": -229.0, "r²SCAN": -254.0, "PBEsol": -195.0}, {"member": "Si_Zr, S = 1/2", "note": "a small coupling of Zr is rough; never the lowest charge", "HSE06": -281.0, "DD-PBE0": -272.0, "r²SCAN": -306.0, "PBEsol": -223.0}, {"member": "Ti_Zr, S = 1/2", "note": "a small coupling of Zr is rough; never the lowest charge", "HSE06": -262.0, "DD-PBE0": -254.0, "r²SCAN": -282.0, "PBEsol": -207.0}, {"member": "v_O, S = 1/2", "note": "on site 2 of O's 2 kinds (3 Zr at a mean 2.09 Å in the crystal); a small coupling of Zr is rough; the PAW file's error in its metal's a is large", "HSE06": -27.4, "DD-PBE0": -27.4, "r²SCAN": -28.8, "PBEsol": -27.4}], "agreement": {"margin": 1.0, "all methods": {"on_each_member's_sign": {"agree": 5, "disagree": 0}, "on_each_pair's_order": {"agree": 10, "disagree": 0}}, "DD-PBE0 against HSE06": {"on_each_member's_sign": {"agree": 5, "disagree": 0}, "on_each_pair's_order": {"agree": 10, "disagree": 0}, "mean_difference": 4.9, "mean_absolute_difference_as_percent_of_the_mean_size": 2.9, "mean_absolute_difference_in_changes_between_members_as_percent_of_their_mean_size": 3.5}, "r²SCAN against HSE06": {"on_each_member's_sign": {"agree": 5, "disagree": 0}, "on_each_pair's_order": {"agree": 10, "disagree": 0}, "mean_difference": -14.8, "mean_absolute_difference_as_percent_of_the_mean_size": 8.8, "mean_absolute_difference_in_changes_between_members_as_percent_of_their_mean_size": 7.8}, "PBEsol against HSE06": {"on_each_member's_sign": {"agree": 5, "disagree": 0}, "on_each_pair's_order": {"agree": 10, "disagree": 0}, "mean_difference": 31.8, "mean_absolute_difference_as_percent_of_the_mean_size": 18.9, "mean_absolute_difference_in_changes_between_members_as_percent_of_their_mean_size": 22.6}}}, {"quantity": "the principal hyperfine coupling of ⁹¹Zr, for the shell and along the axis where it's largest in HSE06, in MHz", "methods_and_checks": ["These are calculated by DFT in VASP, in HSE06, a dielectric-dependent PBE0, r²SCAN and PBEsol, all at HSE06's static structure, with no spin–orbit coupling. Even in the hybrids, a small isotropic part can be off by tens of per cent or more for that reason, as each record's tests on radicals show. Each cell has one k-point. For the same spin density a coupling goes as 1/S. Against measured couplings, HSE06's median error in size was 7% for nuclei other than transition-metal guests' own, which passed our check, and 39% for those, which missed it: d³ and d⁵ ions were too small, and the d⁷ and d⁸ ions of Co, Ni and Cu too large."], "members": [{"member": "C_O, S = 1/2", "note": "on site 2 of O's 2 kinds (3 Zr at a mean 2.09 Å in the crystal); a small coupling of Zr is rough", "HSE06": -19.2, "DD-PBE0": -19.4, "r²SCAN": -18.2, "PBEsol": -22.8}, {"member": "Ge_Zr, S = 1/2", "note": "a small coupling of Zr is rough; never the lowest charge", "HSE06": 14.1, "DD-PBE0": 13.6, "r²SCAN": 12.2, "PBEsol": 9.83}, {"member": "Si_Zr, S = 1/2", "note": "a small coupling of Zr is rough; never the lowest charge", "HSE06": 11.4, "DD-PBE0": 10.7, "r²SCAN": 10.5, "PBEsol": 9.47}, {"member": "Ti_Zr, S = 1/2", "note": "a small coupling of Zr is rough; never the lowest charge", "HSE06": 13.2, "DD-PBE0": 12.4, "r²SCAN": 11.6, "PBEsol": 9.73}, {"member": "v_O, S = 1/2", "note": "on site 2 of O's 2 kinds (3 Zr at a mean 2.09 Å in the crystal); a small coupling of Zr is rough; the PAW file's error in its metal's a is large", "HSE06": -151.0, "DD-PBE0": -143.0, "r²SCAN": -141.0, "PBEsol": -144.0}], "agreement": {"margin": 1.0, "all methods": {"on_each_member's_sign": {"agree": 5, "disagree": 0}, "on_each_pair's_order": {"agree": 7, "disagree": 0, "too_close_to_tell": 3}}, "DD-PBE0 against HSE06": {"on_each_member's_sign": {"agree": 5, "disagree": 0}, "on_each_pair's_order": {"agree": 9, "disagree": 0, "too_close_to_tell": 1}, "mean_difference": 1.16, "mean_absolute_difference_as_percent_of_the_mean_size": 4.9, "mean_absolute_difference_in_changes_between_members_as_percent_of_their_mean_size": 5.0}, "r²SCAN against HSE06": {"on_each_member's_sign": {"agree": 5, "disagree": 0}, "on_each_pair's_order": {"agree": 9, "disagree": 0, "too_close_to_tell": 1}, "mean_difference": 1.32, "mean_absolute_difference_as_percent_of_the_mean_size": 7.4, "mean_absolute_difference_in_changes_between_members_as_percent_of_their_mean_size": 7.3}, "PBEsol against HSE06": {"on_each_member's_sign": {"agree": 5, "disagree": 0}, "on_each_pair's_order": {"agree": 7, "disagree": 0, "too_close_to_tell": 3}, "mean_difference": -1.25, "mean_absolute_difference_as_percent_of_the_mean_size": 9.7, "mean_absolute_difference_in_changes_between_members_as_percent_of_their_mean_size": 6.7}}}]}